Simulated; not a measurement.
{"series": "The cleavage of diamond-cubic Ge on (1 0 0), with guests on Ge sites, 1 in 4 cells", "what_changes": "the guest", "about": "These values are gathered from the members' own records, and the series may have further members that aren't given here. A pair of members is compared in the methods that have both. The methods disagree on it if two put it in opposite orders, each by more than any stated margin, and it's otherwise too close to tell if one is within that margin. Signs are counted likewise. A percentage is null where the mean size is within the margin. Agreement between methods doesn't show that they're right.", "quantities": [{"quantity": "the change in the relaxed work of separation, in eV for each guest", "methods_and_checks": ["The work of separation is the energy to part the crystal at a cut, per unit area, and so is the sum of the two new faces' energies. The rigid one moves the two sides apart with no atom relaxed, and the traction is its slope with the opening. The relaxed work's change for each guest is the guest's energy on the new face less that in the crystal, which is the segregation energy in Rice and Wang's theory of embrittlement. A negative one weakens the crystal. The number of guests is fixed, as in a fast fracture, and every cell is neutral. r²SCAN relaxed a member in VASP 6.6.1 (a patched build), and any other functional is a single point on its structures, strained to its own lattice but for HSE06 and r²SCAN+rVV10. Values of this sort haven't been checked against measurements."], "members": [{"member": "B", "note": "From either of two starts, a single point for PBEsol's value kept under half the moments of the state that it repeats, so it may be another magnetic state's. From either of two starts, a single point for r²SCAN+rVV10's value kept under half the moments of the state that it repeats, so it may be another magnetic state's. Even in the plane's own cell, the clean faces are a reconstruction that the search found, and which may need heat to form. Relaxed as they were cut, their work without spin is 0.26 J/m², or 12%, higher.", "r2SCAN": 0.06, "PBEsol": 0.22, "r2SCAN+rVV10": 0.09, "HSE06": -0.04}, {"member": "Si", "note": "From either of two starts, a single point for PBEsol's value kept under half the moments of the state that it repeats, so it may be another magnetic state's. Even in the plane's own cell, the clean faces are a reconstruction that the search found, and which may need heat to form. Relaxed as they were cut, their work without spin is 0.26 J/m², or 12%, higher.", "r2SCAN": 0.24, "PBEsol": 0.21, "r2SCAN+rVV10": 0.25, "HSE06": 0.25}, {"member": "Sb", "note": "From either of two starts, a single point for PBEsol's value kept under half the moments of the state that it repeats, so it may be another magnetic state's. HSE06 gave no result with the guests. One of its runs didn't converge, or ran out of time, from either of two starts. Even in the plane's own cell, the clean faces are a reconstruction that the search found, and which may need heat to form. Relaxed as they were cut, their work without spin is 0.26 J/m², or 12%, higher.", "r2SCAN": -1.54, "PBEsol": -1.12, "r2SCAN+rVV10": -1.55}, {"member": "Bi", "note": "From either of two starts, a single point for PBEsol's value kept under half the moments of the state that it repeats, so it may be another magnetic state's. A trial of moments didn't converge, so a lower magnetic state may have been missed. HSE06 gave no result with the guests. One of its runs didn't converge, or ran out of time, from either of two starts. Even in the plane's own cell, the clean faces are a reconstruction that the search found, and which may need heat to form. Relaxed as they were cut, their work without spin is 0.26 J/m², or 12%, higher.", "r2SCAN": -1.95, "PBEsol": -1.45, "r2SCAN+rVV10": -1.96}], "agreement": {"margin": 0.03, "all methods": {"on_each_member's_sign": {"agree": 3, "disagree": 1}, "on_each_pair's_order": {"agree": 5, "disagree": 0, "too_close_to_tell": 1}}, "PBEsol against r2SCAN": {"on_each_member's_sign": {"agree": 4, "disagree": 0}, "on_each_pair's_order": {"agree": 5, "disagree": 0, "too_close_to_tell": 1}, "mean_difference": 0.262, "mean_absolute_difference_as_percent_of_the_mean_size": 29.3, "mean_absolute_difference_in_changes_between_members_as_percent_of_their_mean_size": 22.6}, "r2SCAN+rVV10 against r2SCAN": {"on_each_member's_sign": {"agree": 4, "disagree": 0}, "on_each_pair's_order": {"agree": 6, "disagree": 0}, "mean_difference": 0.005, "mean_absolute_difference_as_percent_of_the_mean_size": 1.6, "mean_absolute_difference_in_changes_between_members_as_percent_of_their_mean_size": 1.7}, "HSE06 against r2SCAN": {"on_each_member's_sign": {"agree": 1, "disagree": 1}, "on_each_pair's_order": {"agree": 1, "disagree": 0}, "mean_difference": -0.045, "mean_absolute_difference_as_percent_of_the_mean_size": 36.7, "mean_absolute_difference_in_changes_between_members_as_percent_of_their_mean_size": 61.1}}}, {"quantity": "the change in the peak of the rigid traction, in per cent", "methods_and_checks": ["The work of separation is the energy to part the crystal at a cut, per unit area, and so is the sum of the two new faces' energies. The rigid one moves the two sides apart with no atom relaxed, and the traction is its slope with the opening. The relaxed work's change for each guest is the guest's energy on the new face less that in the crystal, which is the segregation energy in Rice and Wang's theory of embrittlement. A negative one weakens the crystal. The number of guests is fixed, as in a fast fracture, and every cell is neutral. r²SCAN relaxed a member in VASP 6.6.1 (a patched build), and any other functional is a single point on its structures, strained to its own lattice but for HSE06 and r²SCAN+rVV10. Values of this sort haven't been checked against measurements."], "members": [{"member": "B", "note": "From either of two starts, a single point for PBEsol's value kept under half the moments of the state that it repeats, so it may be another magnetic state's. From either of two starts, a single point for r²SCAN+rVV10's value kept under half the moments of the state that it repeats, so it may be another magnetic state's. Even in the plane's own cell, the clean faces are a reconstruction that the search found, and which may need heat to form. Relaxed as they were cut, their work without spin is 0.26 J/m², or 12%, higher.", "r2SCAN": 1.6, "PBEsol": 7.2, "r2SCAN+rVV10": 2.9}, {"member": "Si", "note": "From either of two starts, a single point for PBEsol's value kept under half the moments of the state that it repeats, so it may be another magnetic state's. Even in the plane's own cell, the clean faces are a reconstruction that the search found, and which may need heat to form. Relaxed as they were cut, their work without spin is 0.26 J/m², or 12%, higher.", "r2SCAN": 4.1, "PBEsol": 4.7, "r2SCAN+rVV10": 3.9}, {"member": "Sb", "note": "From either of two starts, a single point for PBEsol's value kept under half the moments of the state that it repeats, so it may be another magnetic state's. HSE06 gave no result with the guests. One of its runs didn't converge, or ran out of time, from either of two starts. Even in the plane's own cell, the clean faces are a reconstruction that the search found, and which may need heat to form. Relaxed as they were cut, their work without spin is 0.26 J/m², or 12%, higher.", "r2SCAN": -6.0, "PBEsol": -5.0, "r2SCAN+rVV10": -4.6}, {"member": "Bi", "note": "From either of two starts, a single point for PBEsol's value kept under half the moments of the state that it repeats, so it may be another magnetic state's. A trial of moments didn't converge, so a lower magnetic state may have been missed. HSE06 gave no result with the guests. One of its runs didn't converge, or ran out of time, from either of two starts. Even in the plane's own cell, the clean faces are a reconstruction that the search found, and which may need heat to form. Relaxed as they were cut, their work without spin is 0.26 J/m², or 12%, higher.", "r2SCAN": -10.4, "PBEsol": -8.9, "r2SCAN+rVV10": -10.1}], "agreement": {"margin": 1.0, "all methods": {"on_each_member's_sign": {"agree": 4, "disagree": 0}, "on_each_pair's_order": {"agree": 5, "disagree": 1}}, "PBEsol against r2SCAN": {"on_each_member's_sign": {"agree": 4, "disagree": 0}, "on_each_pair's_order": {"agree": 5, "disagree": 1}, "mean_difference": 2.17, "mean_absolute_difference_as_percent_of_the_mean_size": 39.4, "mean_absolute_difference_in_changes_between_members_as_percent_of_their_mean_size": 30.3}, "r2SCAN+rVV10 against r2SCAN": {"on_each_member's_sign": {"agree": 4, "disagree": 0}, "on_each_pair's_order": {"agree": 5, "disagree": 0, "too_close_to_tell": 1}, "mean_difference": 0.7, "mean_absolute_difference_as_percent_of_the_mean_size": 14.5, "mean_absolute_difference_in_changes_between_members_as_percent_of_their_mean_size": 11.4}}}]}